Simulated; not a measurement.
{"property": "migration barrier, by several methods", "host": "GaP", "host_structure": "zinc-blende", "defect": "interstitial Ag", "charge": 1, "unpaired_electrons": 0, "definition": "The highest point of the lowest path that was found on which the guest can travel without end in at least one direction, counted from the defect's lowest form (a form is a relaxed local minimum), at a fixed charge and spin. As for diffusion in equilibrium, the path needn't pass through that form, though a guest that starts there has to get out of it first. The guest may take a host atom's site while that atom stays beside it (within 3.3 Å for the lowest form, unless the path has a lower one, and about 4.7 Å on the way, or 0.3 Å more in the larger cell). It leaves out the energy to form the defect, and any trapping at others. That path is r²SCAN's, for travel in all three dimensions. A rough first look in r²SCAN tried the charges +2, +1 and 0, and set aside +2 and 0, for which it had no lowest form that held its carriers. This one was taken as the only one left. It needn't be the stable one at a given Fermi level.", "in_every_method": "The structures are r²SCAN's, in fixed supercells on the host's r²SCAN lattice, and the other methods' values are at those. A method shares the doubts of those that it builds on. There is no zero-point, thermal or spin–orbit term, and the two functionals have no added dispersion term. The values are for supercells with no spin polarisation, and a state with opposite moments on two parts of the defect can be lower. A charged cell has a uniform background, and no correction, which would nearly cancel in a barrier.", "check_against_measurements": "The measured barriers were of guests and vacancies, mostly in silicon, all under 2.1 eV, and none of a halogen. RPA+ and CCSD(T) came no nearer than r²SCAN. The search can miss a lower form or path, which no later method would mend, and a measured barrier can include trapping or be along a harder direction.", "methods": [{"method": "r²SCAN", "program": "dft", "how": "Plane-wave PAW DFT, on the host's r²SCAN lattice, with the supercell fixed and all atoms free. Forms were relaxed from many starts and joined by climbing-image elastic bands, in r²SCAN at 420 eV, in 64 sites with 2×2×2 k-points. The search then went on from its low forms and hops in 216 sites with one mean-value k-point. In all it took 45 relaxations and 10 bands in r²SCAN. r²SCAN's barrier is from single points on the deciding structures, at 520 eV with 2×2×2 k-points. Those runs were made earlier, and aren't among the times below.", "known_error": "It missed 20 measured barriers in covalent semiconductors by 0.11 eV on average (at worst 0.75 too low).", "barrier_eV": 0.33}, {"method": "HSE06", "program": "dft", "how": "r²SCAN's value, plus the change from r²SCAN to HSE06 in self-consistent single points, in 64 sites at 520 eV with 2×2×2 k-points.", "known_error": "It missed 20 measured barriers in covalent semiconductors by 0.14 eV on average (at worst 0.76 too low).", "barrier_eV": 0.4}, {"method": "RPA+ on r²SCAN's orbitals", "program": "dft", "how": "r²SCAN's value, plus the change from r²SCAN to exact exchange with random-phase correlation and a local short-range correction, evaluated once on r²SCAN's orbitals. That is for the whole cell of 64 sites at 500 eV, without the cores' correlation, at the one k-point (½, ½, 0).", "known_error": "It missed 19 measured barriers in covalent semiconductors by 0.11 eV on average (at worst 0.78 too low). Another k-point moved its change by up to 0.24 eV in a test with a small gap, and by 0.03 or less in four others.", "barrier_eV": 0.37, "each_run_with_its_scf": ["15.6 minutes on 32 vCPUs, with 19 GiB", "17.2 minutes on 32 vCPUs, with 19 GiB"]}, {"method": "RPA+ on HSE06's orbitals", "program": "dft", "how": "HSE06's value, plus the change from HSE06 to exact exchange with random-phase correlation and a local short-range correction, evaluated once on HSE06's orbitals. That is for the whole cell of 64 sites at 500 eV, without the cores' correlation, at the one k-point (½, ½, 0).", "known_error": "It missed 20 measured barriers in covalent semiconductors by 0.11 eV on average (at worst 0.77 too low). Other k-points moved its change by up to 0.05 eV in five hops in Si and Ge.", "barrier_eV": 0.37, "each_run_with_its_scf": ["21.7 minutes on 32 vCPUs, with 24 GiB", "17.9 minutes on 32 vCPUs, with 24 GiB"]}, {"method": "CCSD(T) embedded in RPA+", "program": "dft", "how": "The value in RPA+ on HSE06's orbitals, plus the change when coupled cluster with singles, doubles and perturbative triples replaces it for 80 electrons on and around 1 Ag, 4 P and 3 Ga, in the same cell and at the same k-point. It keeps about 8 to 11 virtual natural orbitals for each occupied one, with an MP2 correction for more. The rest of the crystal stays in RPA+.", "known_error": "It missed 20 measured barriers in covalent semiconductors by 0.11 eV on average (at worst 0.73 too low). A larger region or more virtual orbitals moved it by up to 0.03 eV in five simple closed-shell hops.", "doubts": ["Some of these results are doubtful; see the notes after them."], "barrier_eV": 0.41, "each_run_with_its_scf_and_rpa": ["47.6 minutes on 60 vCPUs, with 50 GiB", "85.2 minutes on 60 vCPUs, with 52 GiB"], "notes_on_the_results": {"doubts": ["The region's orbitals weren't clearly set apart from the rest in both structures, so the two regions may not be alike."]}}], "warnings_in_those_runs": {"correlation_precision": "With these settings, the correlated method runs partly below double precision."}, "structures": {"about": "r²SCAN's places in the smaller cell, in Å, of the atoms near the change, at the minimum and then at the saddle, where like atoms are paired by nearness. The saddle needn't lie beside the minimum, so the arrows needn't show a single hop, and an atom's periodic image may be nearer to the guest than the place that is shown. A star marks CCSD(T)'s region.", "unit_cell_ang": [[5.451, 0.0, 0.0], [0.0, 5.451, 0.0], [0.0, 0.0, 5.451]], "supercell_ang": [[0.0, 0.0, 10.902], [10.902, 0.0, 0.0], [0.0, 10.902, 0.0]], "atoms": ["Ag* 0.00 0.00 0.00 → 0.71 0.71 -0.71", "P* 1.43 1.43 1.44 → 1.42 1.42 1.51", "P* -1.44 1.43 -1.43 → -1.50 1.42 -1.42", "P* 1.43 -1.44 -1.43 → 1.42 -1.51 -1.42", "P* -1.43 -1.44 1.44 → -1.33 -1.33 1.33", "Ga* 2.81 -0.01 0.00 → 2.94 -0.09 0.09", "Ga* 0.00 2.81 0.01 → -0.08 2.93 0.09", "Ga* 0.00 -0.01 -2.81 → -0.08 -0.09 -2.93", "Ga -2.81 -0.01 0.00 → -2.76 0.00 0.00", "Ga 0.00 -0.01 2.81 → 0.01 0.00 2.76", "Ga 0.00 -2.82 0.00 → 0.01 -2.76 0.00"]}, "run_times": ["r²SCAN single point, in the DFT code, 2 runs (65 atoms): 19 to 22 s each on 16 vCPUs (AMD EPYC).", "HSE06 single point, in the DFT code, 2 runs (65 atoms): 135 to 136 s each on 16 vCPUs (AMD EPYC).", "RPA+ single point on r²SCAN's orbitals, in the DFT code, 2 runs (65 atoms): 937 to 1,037 s each on 32 vCPUs (AMD EPYC).", "RPA+ single point on HSE06's orbitals, in the DFT code, 2 runs (65 atoms): 1,079 to 1,306 s each on 32 vCPUs (AMD EPYC).", "CCSD(T) within RPA+ single point on HSE06's orbitals, in the DFT code, 2 runs (65 atoms): 2,855 to 5,111 s each on 60 vCPUs (AMD EPYC, Intel Xeon)."]}